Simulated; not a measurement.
{"material": "Pm-3m HfRu(110) on P6₃/mmc MgMoN₂(0001)", "family": "metals on semiconductors and insulators", "design": {"substrate": "MgMoN2", "film": "HfRu", "fit": 1}, "method": "One abrupt interface between two stoichiometric slabs in vacuum, at 0 K, with the film strained to the substrate. Indices are on the axes of each space group's standard setting. Each crystal was relaxed beforehand in r²SCAN+rVV10 in VASP. The learned potential PET-MAD ranked its faces and endings, and with D3 chose the arrangement, and but for magnetic metals and some other magnets set the film's thinning and inner displacements and each slab's far face, which DFT holds as they are. r²SCAN+rVV10 in our DFT code (PAW, 480 eV, dipole correction) relaxed up to 6 Å on each side of the interface, and the same atoms of each slab alone, for up to three pairs of endings. The values are those of the pair with the highest work of separation less the cost of its two cuts, which is the potential's less what the bare slabs gain in DFT. Band edges are those of the unstrained bulk crystals in HSE06, plus any spin–orbit shift from r²SCAN in VASP, lined up by the atoms' potentials in each slab's middle, and followed to the interface along any field there.", "check_against_measurements": {"summary": "The barriers were compared with published measurements on 249 pairs, whatever face was measured and with a pair's two barriers related by its measured gap, and were 0.45 eV off for electrons and 0.53 for holes (root mean square), with the largest misses on wide gaps. Their differences between two substrates under one metal beat predicting none, though for electrons only narrowly without the gaps of over 5 eV, but those between two metals on one substrate didn't: they were 0.44 eV off against 0.38, though 70% of those measured at 0.2 eV or more had the right sign. The works were compared with those of 62 pairs, mostly from liquid drops on ceramics or glass and then raised by 28% (the median by which the solid metals' calculated surface energies exceed their liquids' measured surface tensions), and were 0.76 J/m² too high on average, most of all on nitrides, SiC and diamond, and their differences were worse than predicting none (1.04 against 0.54 J/m²). The dipole is unchecked. Where two metals' barriers were calculated to differ by 0.65 eV or more, the measured difference was typically a third of that, so a ranking of metals is the calculation's, and may not hold in real contacts. The 25 electron barriers that were calculated at 0.6 eV or less, with 1.5 eV or more for holes, were 0.5 eV too low on average. About a fifth of the library was added after this comparison: most of its magnets, ordered alloys and semimetals, every crystal of over 24 atoms, and those with Pr, Nd or a noble gas. Eleven electron barriers with those metals, seven of them Cr's, were then 0.77 eV off, or 0.43 without Cr on BN, which was 2.2 eV too low. Three more were stopped unfinished.", "properties": {"electron barrier": {"bar": "missed, with an error in a change of substrate of 0.63 eV, against a bar of 0.40 and 1.31 for predicting no change", "least_change_taken_as_resolved": "0.65 eV"}, "hole barrier": {"bar": "missed, with an error in a change of substrate of 0.80 eV, against a bar of 0.40 and 1.71 for predicting no change", "least_change_taken_as_resolved": "0.8 eV"}}, "failed": {"a barrier's change between two metals on one substrate": "an error of 0.44 eV, against a bar of 0.40 and 0.38 for predicting no change", "work of separation": "an error in a change of 1.04 J/m², against a bar of 0.45 and 0.54 for predicting no change"}}, "known_limit": "Against measurements of liquid metals on crystals with a gap, this method's works of separation did worse than predicting no change. They are those of ideal, clean faces, and can be many times the measured ones, above all on diamond, SiC and nitrides.", "warnings": ["Nothing tests how far the two crystals would react in time, or whether this interface could be grown. Other faces, endings or oxygen contents can give very different values."], "caution": "Some of these results are doubtful; see the notes after them.", "substrate": {"formula": "MgMoN2", "space_group": "P6_3/mmc", "lattice_lengths_A": [2.906, 2.906, 10.504], "face": "(0001)", "cells_in_the_ending": 2, "outer_planes_before_relaxing": "Mg, N₂ at 1.3 Å, Mo₂ at 2.6 Å", "on_the_relaxed_bare_face": "each element's outermost atom lies at a depth of 0.0 Å for Mg, 1.1 Å for N and 2.4 Å for Mo", "hse06_gap_eV": 1.28, "r2scan_rvv10_gap_without_spin_orbit_coupling_eV": 0.87, "spin_orbit_coupling_included": true, "bare_ionisation_energy_eV": 3.24, "bare_electron_affinity_eV": 1.96}, "film": {"formula": "HfRu", "space_group": "Pm-3m", "lattice_lengths_A": [3.219, 3.219, 3.219], "face": "(110)", "cells_in_the_ending": 1, "outer_planes_before_relaxing": "HfRu, HfRu at 2.3 Å", "on_the_relaxed_bare_face": "each element's outermost atom lies at a depth of 0.0 Å for Hf and 0.1 Å for Ru", "note": "The lattice lengths are the unstrained crystal's, and the bare levels the strained film's.", "bare_work_function_eV": 4.48}, "fit": "5 cells of HfRu(110) on 10 of MgMoN₂(0001), with [1-1-2] along [5-1-40], in 73.1 Å² and 260 atoms; the film is strained by +4.6% and −4.6% in the plane and −0.5% along its normal", "values": {"electron_barrier_eV": 1.55, "hole_barrier_eV": -0.27, "work_of_separation_J_per_m2": 1.9, "shortest_distance_across_A": 2.78, "interface_dipole_eV": 0.98}, "standard_errors": {"electron_barrier_eV": 0.27, "hole_barrier_eV": 0.27, "interface_dipole_eV": 0.27}, "definitions": {"electron_barrier_eV": "The substrate's conduction edge less the Fermi level.", "hole_barrier_eV": "The Fermi level less the substrate's valence edge.", "work_of_separation_J_per_m2": "The energy to part the interface into two relaxed slabs, with the film still strained.", "shortest_distance_across_A": "The shortest distance between an atom of the substrate and one of the film.", "interface_dipole_eV": "How far joining raises the film's levels against the substrate's, from where a common vacuum level puts them.", "standard_errors": "Rough allowances for tied endings, a field in a slab, charge in r²SCAN's bands or a semimetal's gap on the k-mesh. They aren't statistical, and leave out the method's own error."}, "search": ["the learned potential PET-MAD, with D3's dispersion, relaxed 32 placings, and has a work of separation of 2.38 J/m² for this one", "MgMoN₂(0001) is made neutral by a partly filled outer plane, and ends, before relaxing and in 2 cells of its face, in Mg, N₂ at 1.3 Å, Mo₂ at 2.6 Å", "HfRu ends, before relaxing and in one cell of its face, in HfRu, HfRu at 2.3 Å"], "other_endings": [], "bonding": "shortest distance across 2.78 Å (Ru–Mg, the film's atom first); contacts within 1.17 times their covalent radii and 0.7 Å of both atoms' shortest: Ru–Mg 6.8 per nm² at 2.78–3.29 Å, Hf–Mg 13.7 per nm² at 2.90–3.55 Å", "structure": {"cell_A": [[-5.813, 5.034, 0.0], [-8.719, -5.034, 0.0], [0.0, 0.0, 53.76]], "symbols": "Mg N N Mo Mo N N Mg Mg N N Mo Mo N N Mg Mg N N Mo Mo N N Mg Mg N N Mo Mo N N Mg Mg N N Mo Mo N N Mg Mg N N Mo Mo N N Mg Mg N N Mo Mo N N Mg Mg N N Mo Mo N N Mg Mg N N Mo Mo N N Mg Mg N N Mo Mo N N Mg Mg N N Mo Mo N N Mg Mg N N Mo Mo N N Mg Mg N N Mo Mo N N Mg Mg N N Mo Mo N N Mg Mg N N Mo Mo N N Mg Mg N N Mo Mo N N Mg Mg N N Mo Mo N N Mg Mg N N Mo Mo N N Mg Mg N N Mo Mo N N Mg Mg N N Mo Mo N N Mg Mg N N Mo Mo N N Mg Mg N N Mo Mo N N Mg Mg N N Mo Mo N N Mg Mg N N Mo Mo N N Mg Mg N N Mo Mo N N Mg Hf Ru Hf Ru Hf Ru Hf Ru Hf Ru Hf Ru Hf Ru Hf Ru Hf Ru Hf Ru Hf Ru Hf Ru Hf Ru Hf Ru Hf Ru Hf Ru Hf Ru Hf Ru Hf Ru Hf Ru Hf Ru Hf Ru Hf Ru Hf Ru Hf Ru Hf Ru Hf Ru Hf Ru Hf Ru Hf Ru", "substrate_atoms": 200, "positions_from_the_learned_potential_A": [[-11.62, 0.04, 6.98], [-4.36, -0.82, 8.15], [-11.62, 1.66, 8.22], [-10.17, 0.85, 9.46], [-5.81, -1.7, 9.39], [-4.36, -0.85, 10.7], [-5.81, -3.34, 10.74], [-11.62, -0.0, 12.03], [-4.36, -2.51, 12.04], [-10.17, 0.84, 13.38], [-5.81, -1.68, 13.38], [-4.36, -0.84, 14.67], [-11.63, 1.68, 14.67], [-10.17, 0.84, 15.96], [-5.81, -1.68, 15.96], [-11.63, -0.0, 17.29], [-10.17, 2.52, 17.29], [-4.36, -0.84, 18.63], [-11.63, 1.68, 18.63], [-10.17, 0.84, 19.92], [-5.81, -1.68, 19.92], [-4.36, -0.84, 21.21], [-11.63, 1.68, 21.21], [-11.63, -0.0, 22.55], [-10.17, 2.52, 22.55], [-10.17, 0.84, 23.88], [-5.81, -1.68, 23.88], [-4.36, -0.84, 25.17], [-11.63, 1.68, 25.17], [-10.17, 0.84, 26.47], [-5.81, -1.68, 26.47], [-11.63, 0.01, 27.8], [-4.36, -2.52, 27.8], [-4.36, -0.83, 29.1], [-11.64, 1.67, 29.14], [-10.18, 0.83, 30.42], [-5.82, -1.67, 30.4], [-4.35, -0.88, 31.63], [-5.81, -3.32, 31.68], [-10.09, 2.49, 32.87], [-8.71, 0.04, 6.98], [-1.45, -0.82, 8.15], [-8.72, 1.66, 8.22], [-7.26, 0.85, 9.46], [-8.72, 3.34, 9.39], [-7.26, 4.18, 10.7], [-8.72, 1.69, 10.74], [-8.72, -0.0, 12.03], [-7.26, 2.52, 12.04], [-7.27, 0.84, 13.38], [-2.91, -1.68, 13.38], [-7.27, 4.19, 14.67], [-8.72, 1.68, 14.67], [-7.27, 0.84, 15.96], [-2.91, -1.68, 15.96], [-8.72, -0.0, 17.29], [-7.27, 2.52, 17.29], [-7.27, 4.19, 18.63], [-8.72, 1.68, 18.63], [-7.27, 0.84, 19.92], [-2.91, -1.68, 19.92], [-7.27, 4.19, 21.21], [-8.72, 1.68, 21.21], [-8.72, -0.0, 22.55], [-7.27, 2.52, 22.55], [-7.27, 0.84, 23.88], [-2.91, -1.68, 23.88], [-7.27, 4.19, 25.17], [-8.72, 1.68, 25.17], [-7.27, 0.84, 26.47], [-2.91, -1.68, 26.47], [-8.72, 0.0, 27.8], [-7.26, 2.51, 27.8], [-1.45, -0.83, 29.11], [-8.72, 1.67, 29.12], [-7.26, 0.82, 30.44], [-2.9, -1.67, 30.38], [-7.26, 4.16, 31.64], [-8.71, 1.69, 31.63], [-7.31, 2.48, 32.93], [-5.81, 0.04, 6.98], [-13.08, -0.82, 8.15], [-5.81, 1.66, 8.22], [-4.36, 0.85, 9.46], [-5.81, 3.34, 9.39], [-13.08, -0.85, 10.7], [-5.81, 1.69, 10.74], [-5.81, -0.0, 12.03], [-4.36, 2.52, 12.04], [-4.36, 0.84, 13.38], [-5.81, 3.36, 13.38], [-13.08, -0.84, 14.67], [-5.81, 1.68, 14.67], [-4.36, 0.84, 15.96], [-5.81, 3.36, 15.96], [-5.81, -0.0, 17.29], [-4.36, 2.52, 17.29], [-13.08, -0.84, 18.63], [-5.81, 1.68, 18.63], [-4.36, 0.84, 19.92], [-5.81, 3.36, 19.92], [-13.08, -0.84, 21.21], [-5.81, 1.68, 21.21], [-5.81, -0.0, 22.55], [-4.36, 2.52, 22.55], [-4.36, 0.84, 23.88], [-5.81, 3.36, 23.88], [-13.08, -0.84, 25.17], [-5.81, 1.68, 25.17], [-4.36, 0.84, 26.47], [-5.81, 3.36, 26.47], [-5.81, 0.0, 27.8], [-4.36, 2.51, 27.81], [-13.09, -0.82, 29.1], [-5.81, 1.67, 29.15], [-4.36, 0.82, 30.46], [-5.82, 3.37, 30.4], [-13.08, -0.85, 31.6], [-5.8, 1.69, 31.7], [-4.34, 2.62, 32.94], [-2.9, 0.04, 6.98], [-10.17, -0.82, 8.15], [-2.9, 1.66, 8.22], [-1.45, 0.85, 9.46], [-11.62, -1.7, 9.39], [-10.17, -0.85, 10.7], [-2.91, 1.69, 10.74], [-2.9, -0.0, 12.03], [-10.17, -2.51, 12.04], [-1.45, 0.84, 13.38], [-11.63, -1.68, 13.38], [-10.17, -0.84, 14.67], [-2.91, 1.68, 14.67], [-1.45, 0.84, 15.96], [-11.63, -1.68, 15.96], [-2.91, -0.0, 17.29], [-10.17, -2.52, 17.29], [-10.17, -0.84, 18.63], [-2.91, 1.68, 18.63], [-1.45, 0.84, 19.92], [-11.63, -1.68, 19.92], [-10.17, -0.84, 21.21], [-2.91, 1.68, 21.21], [-2.91, -0.0, 22.55], [-10.17, -2.52, 22.55], [-1.45, 0.84, 23.88], [-11.63, -1.68, 23.88], [-10.17, -0.84, 25.17], [-2.91, 1.68, 25.17], [-1.45, 0.84, 26.47], [-11.63, -1.68, 26.47], [-2.91, 0.0, 27.8], [-10.17, -2.52, 27.81], [-10.18, -0.83, 29.1], [-2.91, 1.67, 29.14], [-1.46, 0.83, 30.46], [-11.64, -1.66, 30.37], [-10.18, -0.82, 31.62], [-2.92, 1.71, 31.66], [-10.27, -2.41, 32.88], [-8.71, -5.0, 6.98], [-7.26, -0.82, 8.15], [-8.72, -3.37, 8.22], [-7.26, -4.18, 9.46], [-8.72, -1.7, 9.39], [-7.26, -0.85, 10.7], [-8.72, -3.34, 10.74], [-5.81, 5.03, 12.03], [-7.26, -2.51, 12.04], [-7.27, -4.19, 13.38], [-8.72, -1.68, 13.38], [-7.27, -0.84, 14.67], [-8.72, -3.36, 14.67], [-7.27, -4.19, 15.96], [-8.72, -1.68, 15.96], [0.0, 0.0, 17.29], [-7.27, -2.52, 17.29], [-7.27, -0.84, 18.63], [-8.72, -3.36, 18.63], [-7.27, -4.19, 19.92], [-8.72, -1.68, 19.92], [-7.27, -0.84, 21.21], [-8.72, -3.36, 21.21], [0.0, 0.0, 22.55], [-7.27, -2.52, 22.55], [-7.27, -4.19, 23.88], [-8.72, -1.68, 23.88], [-7.27, -0.84, 25.17], [-8.72, -3.36, 25.17], [-7.27, -4.19, 26.47], [-8.72, -1.68, 26.47], [-8.72, -5.03, 27.8], [-7.27, -2.52, 27.81], [-7.27, -0.83, 29.1], [-8.72, -3.36, 29.15], [-7.28, -4.2, 30.46], [-8.72, -1.66, 30.4], [-7.27, -0.87, 31.62], [-8.73, -3.3, 31.7], [-7.27, -2.48, 33.06], [-7.33, -2.43, 46.78], [-10.53, 1.6, 46.6], [-5.01, -1.93, 44.54], [-7.04, -3.94, 44.51], [-7.33, -2.43, 42.23], [-10.53, 1.6, 42.23], [-4.99, -1.92, 39.99], [-7.04, -3.94, 39.99], [-7.32, -2.43, 37.73], [-10.51, 1.59, 37.72], [-5.04, -1.92, 35.6], [-7.0, -3.92, 35.59], [-3.26, 1.6, 46.78], [-9.37, -4.44, 46.6], [-9.66, -2.93, 44.54], [-2.97, 0.09, 44.51], [-3.27, 1.6, 42.23], [-9.37, -4.44, 42.23], [-9.67, -2.94, 39.99], [-2.97, 0.08, 39.98], [-3.3, 1.58, 37.65], [-9.35, -4.47, 37.74], [-9.61, -2.95, 35.62], [-2.95, 0.09, 35.54], [-7.91, 0.59, 46.78], [-5.3, -0.42, 46.6], [-5.59, 1.09, 44.54], [-7.62, -0.92, 44.51], [-7.92, 0.59, 42.23], [-5.3, -0.42, 42.23], [-5.6, 1.1, 39.97], [-7.63, -0.92, 39.99], [-7.95, 0.59, 37.64], [-5.31, -0.4, 37.73], [-5.67, 1.09, 35.36], [-7.66, -0.95, 35.55], [-12.56, -0.42, 46.78], [-9.95, -1.42, 46.6], [-10.24, 0.09, 44.54], [-12.27, -1.93, 44.51], [-12.57, -0.42, 42.23], [-9.95, -1.42, 42.23], [-10.24, 0.09, 39.98], [-12.28, -1.93, 39.98], [-12.53, -0.42, 37.66], [-9.96, -1.41, 37.72], [-10.26, 0.07, 35.23], [-12.22, -1.95, 35.5], [-2.68, -1.42, 46.78], [-5.88, 2.6, 46.6], [-6.17, 4.12, 44.54], [-8.2, 2.1, 44.51], [-2.68, -1.42, 42.23], [-5.88, 2.6, 42.23], [-6.16, 4.11, 39.97], [-8.2, 2.1, 39.98], [-2.64, -1.41, 37.64], [-5.88, 2.6, 37.63], [-6.08, 4.13, 35.34], [-8.25, 2.12, 35.48]], "relaxed_positions_A": [[-11.62, 0.04, 6.98], [-4.36, -0.82, 8.15], [-11.62, 1.66, 8.22], [-10.17, 0.85, 9.46], [-5.81, -1.7, 9.39], [-4.36, -0.85, 10.7], [-5.81, -3.34, 10.74], [-11.62, -0.0, 12.03], [-4.36, -2.51, 12.04], [-10.17, 0.84, 13.38], [-5.81, -1.68, 13.38], [-4.36, -0.84, 14.67], [-11.63, 1.68, 14.67], [-10.17, 0.84, 15.96], [-5.81, -1.68, 15.96], [-11.63, 0.0, 17.29], [-10.17, 2.52, 17.29], [-4.36, -0.84, 18.63], [-11.63, 1.68, 18.63], [-10.17, 0.84, 19.92], [-5.81, -1.68, 19.92], [-4.36, -0.84, 21.21], [-11.63, 1.68, 21.21], [-11.63, 0.0, 22.55], [-10.17, 2.52, 22.55], [-10.17, 0.84, 23.88], [-5.81, -1.68, 23.88], [-4.36, -0.84, 25.17], [-11.63, 1.68, 25.17], [-10.17, 0.84, 26.47], [-5.81, -1.68, 26.47], [-11.63, 0.01, 27.82], [-4.36, -2.52, 27.82], [-4.36, -0.83, 29.12], [-11.63, 1.67, 29.15], [-10.18, 0.83, 30.44], [-5.82, -1.67, 30.41], [-4.35, -0.87, 31.62], [-5.82, -3.32, 31.69], [-10.11, 2.49, 32.85], [-8.71, 0.04, 6.98], [-1.45, -0.82, 8.15], [-8.72, 1.66, 8.22], [-7.26, 0.85, 9.46], [-8.72, 3.34, 9.39], [-7.26, 4.18, 10.7], [-8.72, 1.69, 10.74], [-8.72, -0.0, 12.03], [-7.26, 2.52, 12.04], [-7.27, 0.84, 13.38], [-2.91, -1.68, 13.38], [-7.27, 4.19, 14.67], [-8.72, 1.68, 14.67], [-7.27, 0.84, 15.96], [-2.91, -1.68, 15.96], [-8.72, 0.0, 17.29], [-7.27, 2.52, 17.29], [-7.27, 4.19, 18.63], [-8.72, 1.68, 18.63], [-7.27, 0.84, 19.92], [-2.91, -1.68, 19.92], [-7.27, 4.19, 21.21], [-8.72, 1.68, 21.21], [-8.72, 0.0, 22.55], [-7.27, 2.52, 22.55], [-7.27, 0.84, 23.88], [-2.91, -1.68, 23.88], [-7.27, 4.19, 25.17], [-8.72, 1.68, 25.17], [-7.27, 0.84, 26.47], [-2.91, -1.68, 26.47], [-8.72, 0.01, 27.82], [-7.26, 2.51, 27.83], [-1.45, -0.83, 29.13], [-8.72, 1.67, 29.14], [-7.26, 0.82, 30.46], [-2.9, -1.67, 30.4], [-7.26, 4.16, 31.64], [-8.71, 1.69, 31.65], [-7.3, 2.46, 32.91], [-5.81, 0.04, 6.98], [-13.08, -0.82, 8.15], [-5.81, 1.66, 8.22], [-4.36, 0.85, 9.46], [-5.81, 3.34, 9.39], [-13.08, -0.85, 10.7], [-5.81, 1.69, 10.74], [-5.81, -0.0, 12.03], [-4.36, 2.52, 12.04], [-4.36, 0.84, 13.38], [-5.81, 3.36, 13.38], [-13.08, -0.84, 14.67], [-5.81, 1.68, 14.67], [-4.36, 0.84, 15.96], [-5.81, 3.36, 15.96], [-5.81, 0.0, 17.29], [-4.36, 2.52, 17.29], [-13.08, -0.84, 18.63], [-5.81, 1.68, 18.63], [-4.36, 0.84, 19.92], [-5.81, 3.36, 19.92], [-13.08, -0.84, 21.21], [-5.81, 1.68, 21.21], [-5.81, 0.0, 22.55], [-4.36, 2.52, 22.55], [-4.36, 0.84, 23.88], [-5.81, 3.36, 23.88], [-13.08, -0.84, 25.17], [-5.81, 1.68, 25.17], [-4.36, 0.84, 26.47], [-5.81, 3.36, 26.47], [-5.81, 0.0, 27.82], [-4.36, 2.51, 27.83], [-13.09, -0.82, 29.12], [-5.81, 1.67, 29.16], [-4.36, 0.82, 30.47], [-5.81, 3.37, 30.42], [-13.08, -0.85, 31.61], [-5.8, 1.7, 31.71], [-4.32, 2.6, 32.92], [-2.9, 0.04, 6.98], [-10.17, -0.82, 8.15], [-2.9, 1.66, 8.22], [-1.45, 0.85, 9.46], [-11.62, -1.7, 9.39], [-10.17, -0.85, 10.7], [-2.91, 1.69, 10.74], [-2.9, -0.0, 12.03], [-10.17, -2.51, 12.04], [-1.45, 0.84, 13.38], [-11.63, -1.68, 13.38], [-10.17, -0.84, 14.67], [-2.91, 1.68, 14.67], [-1.45, 0.84, 15.96], [-11.63, -1.68, 15.96], [-2.91, 0.0, 17.29], [-10.17, -2.52, 17.29], [-10.17, -0.84, 18.63], [-2.91, 1.68, 18.63], [-1.45, 0.84, 19.92], [-11.63, -1.68, 19.92], [-10.17, -0.84, 21.21], [-2.91, 1.68, 21.21], [-2.91, 0.0, 22.55], [-10.17, -2.52, 22.55], [-1.45, 0.84, 23.88], [-11.63, -1.68, 23.88], [-10.17, -0.84, 25.17], [-2.91, 1.68, 25.17], [-1.45, 0.84, 26.47], [-11.63, -1.68, 26.47], [-2.91, 0.01, 27.82], [-10.17, -2.52, 27.83], [-10.17, -0.82, 29.12], [-2.91, 1.67, 29.15], [-1.46, 0.82, 30.47], [-11.63, -1.66, 30.39], [-10.18, -0.83, 31.62], [-2.91, 1.71, 31.67], [-10.23, -2.43, 32.85], [-8.71, -5.0, 6.98], [-7.26, -0.82, 8.15], [-8.72, -3.37, 8.22], [-7.26, -4.18, 9.46], [-8.72, -1.7, 9.39], [-7.26, -0.85, 10.7], [-8.72, -3.34, 10.74], [-5.81, 5.03, 12.03], [-7.26, -2.51, 12.04], [-7.27, -4.19, 13.38], [-8.72, -1.68, 13.38], [-7.27, -0.84, 14.67], [-8.72, -3.36, 14.67], [-7.27, -4.19, 15.96], [-8.72, -1.68, 15.96], [0.0, 0.0, 17.29], [-7.27, -2.52, 17.29], [-7.27, -0.84, 18.63], [-8.72, -3.36, 18.63], [-7.27, -4.19, 19.92], [-8.72, -1.68, 19.92], [-7.27, -0.84, 21.21], [-8.72, -3.36, 21.21], [0.0, 0.0, 22.55], [-7.27, -2.52, 22.55], [-7.27, -4.19, 23.88], [-8.72, -1.68, 23.88], [-7.27, -0.84, 25.17], [-8.72, -3.36, 25.17], [-7.27, -4.19, 26.47], [-8.72, -1.68, 26.47], [-8.72, -5.03, 27.82], [-7.27, -2.52, 27.83], [-7.27, -0.83, 29.12], [-8.72, -3.36, 29.17], [-7.27, -4.2, 30.47], [-8.72, -1.66, 30.41], [-7.26, -0.87, 31.62], [-8.72, -3.31, 31.71], [-7.27, -2.5, 33.01], [-7.33, -2.45, 46.82], [-10.52, 1.58, 46.64], [-5.0, -1.94, 44.57], [-7.04, -3.96, 44.54], [-7.33, -2.44, 42.26], [-10.53, 1.58, 42.26], [-4.99, -1.94, 40.01], [-7.04, -3.96, 40.03], [-7.32, -2.44, 37.75], [-10.51, 1.57, 37.75], [-5.02, -1.94, 35.62], [-7.01, -3.94, 35.61], [-3.26, 1.58, 46.82], [-9.36, -4.46, 46.64], [-9.65, -2.95, 44.57], [-2.97, 0.07, 44.54], [-3.26, 1.58, 42.26], [-9.36, -4.46, 42.26], [-9.66, -2.95, 40.01], [-2.97, 0.07, 40.02], [-3.29, 1.57, 37.7], [-9.35, -4.48, 37.77], [-9.62, -2.96, 35.63], [-2.96, 0.08, 35.61], [-7.91, 0.58, 46.82], [-5.29, -0.43, 46.64], [-5.58, 1.08, 44.57], [-7.62, -0.94, 44.54], [-7.91, 0.58, 42.26], [-5.29, -0.43, 42.26], [-5.6, 1.08, 40.0], [-7.62, -0.93, 40.03], [-7.94, 0.57, 37.68], [-5.32, -0.42, 37.76], [-5.65, 1.07, 35.41], [-7.64, -0.96, 35.58], [-12.56, -0.43, 46.82], [-9.94, -1.44, 46.64], [-10.23, 0.07, 44.57], [-12.27, -1.94, 44.54], [-12.56, -0.43, 42.26], [-9.94, -1.44, 42.26], [-10.23, 0.07, 40.01], [-12.27, -1.94, 40.02], [-12.54, -0.44, 37.7], [-9.96, -1.43, 37.75], [-10.25, 0.05, 35.28], [-12.24, -1.97, 35.54], [-2.68, -1.44, 46.82], [-5.87, 2.59, 46.64], [-6.16, 4.1, 44.57], [-8.2, 2.08, 44.54], [-2.68, -1.44, 42.26], [-5.88, 2.59, 42.26], [-6.16, 4.09, 40.0], [-8.2, 2.08, 40.02], [-2.65, -1.43, 37.7], [-5.88, 2.59, 37.7], [-6.1, 4.12, 35.4], [-8.23, 2.11, 35.53]], "largest_force_eV_per_A": 0.026}, "notes_on_the_results": {"warnings": ["Alone, the slab of MgMoN₂ has states deep in its gap, as a face that isn't fully reconstructed does. Its bare levels, the dipole and the work may therefore be far from a real surface's, and so may the line-up where the crystals hardly bond.", "The Fermi level has reached r²SCAN's own valence band, whose carriers hold it back, so the barriers are less sure. The edges are read just behind the relaxed atoms.", "A negative barrier's size isn't reliable, since the edges were corrected after the charge had settled, and the k-mesh misses the band's extremum. It means that there is little or no barrier, and that the other is about the gap."]}, "run_times": ["structure search with the learned potential PET-MAD and D3 (260 atoms): 484 s on 16 vCPUs (AMD EPYC).", "r²SCAN+rVV10 potentials and edges of a bulk crystal in our DFT code (8 atoms): 4 s on 16 vCPUs (AMD EPYC).", "HSE06 band edges of a bulk crystal in our DFT code (8 atoms): 5 s on 16 vCPUs (AMD EPYC).", "r²SCAN+rVV10 relaxation of a slab in our DFT code, 3 runs (60 to 260 atoms): 91 to 1,244 s each on 16 vCPUs (Intel Xeon).", "r²SCAN+rVV10 single point of a slab in our DFT code, 2 runs (200 to 260 atoms): 89 to 859 s each on 60 vCPUs (AMD EPYC, Intel Xeon).", "r²SCAN+rVV10 single point of a slab in our DFT code (60 atoms): 373 s on 16 vCPUs (Intel Xeon)."]}